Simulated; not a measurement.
{"material": "Pnma Cr₃C₂(001) on P6₃/mmc SrIn₂P₂(0001)", "family": "metals on semiconductors and insulators", "design": {"substrate": "SrIn2P2", "film": "Cr3C2", "fit": 1}, "method": "One abrupt interface between two stoichiometric slabs in vacuum, at 0 K, with the film strained to the substrate. Indices are on the axes of each space group's standard setting. Each crystal was relaxed beforehand in r²SCAN+rVV10 in VASP. The learned potential PET-MAD ranked its faces and endings, and with D3 chose the arrangement, and but for magnetic metals and some other magnets set the film's thinning and inner displacements and each slab's far face, which DFT holds as they are. r²SCAN+rVV10 in our DFT code (PAW, 480 eV, dipole correction) relaxed up to 6 Å on each side of the interface, and the same atoms of each slab alone, for up to three pairs of endings. The values are those of the pair with the highest work of separation less the cost of its two cuts, which is the potential's less what the bare slabs gain in DFT. Band edges are those of the unstrained bulk crystals in HSE06, plus any spin–orbit shift from r²SCAN in VASP, lined up by the atoms' potentials in each slab's middle, and followed to the interface along any field there.", "check_against_measurements": {"summary": "The barriers were compared with published measurements on 249 pairs, whatever face was measured and with a pair's two barriers related by its measured gap, and were 0.45 eV off for electrons and 0.53 for holes (root mean square), with the largest misses on wide gaps. Their differences between two substrates under one metal beat predicting none, though for electrons only narrowly without the gaps of over 5 eV, but those between two metals on one substrate didn't: they were 0.44 eV off against 0.38, though 70% of those measured at 0.2 eV or more had the right sign. The works were compared with those of 62 pairs, mostly from liquid drops on ceramics or glass and then raised by 28% (the median by which the solid metals' calculated surface energies exceed their liquids' measured surface tensions), and were 0.76 J/m² too high on average, most of all on nitrides, SiC and diamond, and their differences were worse than predicting none (1.04 against 0.54 J/m²). The dipole is unchecked. Where two metals' barriers were calculated to differ by 0.65 eV or more, the measured difference was typically a third of that, so a ranking of metals is the calculation's, and may not hold in real contacts. The 25 electron barriers that were calculated at 0.6 eV or less, with 1.5 eV or more for holes, were 0.5 eV too low on average. About a fifth of the library was added after this comparison: most of its magnets, ordered alloys and semimetals, every crystal of over 24 atoms, and those with Pr, Nd or a noble gas. Eleven electron barriers with those metals, seven of them Cr's, were then 0.77 eV off, or 0.43 without Cr on BN, which was 2.2 eV too low. Three more were stopped unfinished.", "properties": {"electron barrier": {"bar": "missed, with an error in a change of substrate of 0.63 eV, against a bar of 0.40 and 1.31 for predicting no change", "least_change_taken_as_resolved": "0.65 eV"}, "hole barrier": {"bar": "missed, with an error in a change of substrate of 0.80 eV, against a bar of 0.40 and 1.71 for predicting no change", "least_change_taken_as_resolved": "0.8 eV"}}, "failed": {"a barrier's change between two metals on one substrate": "an error of 0.44 eV, against a bar of 0.40 and 0.38 for predicting no change", "work of separation": "an error in a change of 1.04 J/m², against a bar of 0.45 and 0.54 for predicting no change"}}, "known_limit": "Against measurements of liquid metals on crystals with a gap, this method's works of separation did worse than predicting no change. They are those of ideal, clean faces, and can be many times the measured ones, above all on diamond, SiC and nitrides.", "warnings": ["Cr₃C₂ is taken to have no magnetic order, and so has no spin here, whether or not r²SCAN would give it a moment.", "Nothing tests how far the two crystals would react in time, or whether this interface could be grown. Other faces, endings or oxygen contents can give very different values."], "caution": "Some of these results are doubtful; see the notes after them.", "substrate": {"formula": "SrIn2P2", "space_group": "P6_3/mmc", "lattice_lengths_A": [4.108, 4.108, 17.88], "face": "(0001)", "cells_in_the_ending": 1, "outer_planes_before_relaxing": "In, P at 1.1 Å", "on_the_relaxed_bare_face": "each element's outermost atom lies at a depth of 0.0 Å for In, 1.6 Å for P and 3.7 Å for Sr", "hse06_gap_eV": 1.0, "r2scan_rvv10_gap_without_spin_orbit_coupling_eV": 0.78, "spin_orbit_coupling_included": true, "bare_ionisation_energy_eV": 4.56, "bare_electron_affinity_eV": 3.55}, "film": {"formula": "Cr3C2", "space_group": "Pnma", "lattice_lengths_A": [5.432, 2.79, 11.383], "face": "(001)", "cells_in_the_ending": 1, "outer_planes_before_relaxing": "Cr, CrC at 0.4 Å, CrC at 1.8 Å, Cr at 2.2 Å", "on_the_relaxed_bare_face": "each element's outermost atom lies at a depth of 0.0 Å for Cr and 0.4 Å for C", "note": "The lattice lengths are the unstrained crystal's, and the bare levels the strained film's.", "bare_work_function_eV": 4.84}, "fit": "6 cells of Cr₃C₂(001) on 6 of SrIn₂P₂(0001), with [010] along [11-20], in 87.7 Å² and 210 atoms; the film is strained by +1.4% and −4.9% in the plane and +2.1% along its normal", "values": {"electron_barrier_eV": 1.03, "hole_barrier_eV": -0.03, "work_of_separation_J_per_m2": 2.35, "shortest_distance_across_A": 2.61, "interface_dipole_eV": 0.25}, "standard_errors": {"electron_barrier_eV": 0.2, "hole_barrier_eV": 0.2, "interface_dipole_eV": 0.2}, "definitions": {"electron_barrier_eV": "The substrate's conduction edge less the Fermi level.", "hole_barrier_eV": "The Fermi level less the substrate's valence edge.", "work_of_separation_J_per_m2": "The energy to part the interface into two relaxed slabs, with the film still strained.", "shortest_distance_across_A": "The shortest distance between an atom of the substrate and one of the film.", "interface_dipole_eV": "How far joining raises the film's levels against the substrate's, from where a common vacuum level puts them.", "standard_errors": "Rough allowances for tied endings, a field in a slab, charge in r²SCAN's bands or a semimetal's gap on the k-mesh. They aren't statistical, and leave out the method's own error."}, "search": ["the learned potential PET-MAD, with D3's dispersion, relaxed 32 placings of 2 pairs of endings, and has a work of separation of 2.19 J/m² for this one", "SrIn₂P₂ ends, before relaxing and in one cell of its face, in In, P at 1.1 Å", "Cr₃C₂ ends, before relaxing and in one cell of its face, in Cr, CrC at 0.4 Å, CrC at 1.8 Å, Cr at 2.2 Å"], "other_endings": ["in the same DFT with Cr₃C₂ ending in CrC, CrC at 0.9 Å, Cr at 2.3 Å, CrC at 2.7 Å, which ranks 0.50 J/m² behind: electron barrier 0.90 eV, hole barrier 0.10 eV, dipole −0.05 eV and work of separation 1.85 J/m², with a bare work function of 4.41 eV for Cr₃C₂ and C–In nearest across (its joined cell's furthest atom, of P, moved 0.55 Å; less sure, for charge in r²SCAN's own bands and states deep in a bare slab's gap)"], "bonding": "shortest distance across 2.61 Å (Cr–In, the film's atom first); contacts within 1.17 times their covalent radii and 0.7 Å of both atoms' shortest: Cr–In 13.7 per nm² at 2.61–3.23 Å, Cr–P 1.1 per nm² at 2.83 Å", "structure": {"cell_A": [[-8.215, 0.0, 0.0], [2.054, -10.672, 0.0], [0.0, 0.0, 50.4]], "symbols": "In P Sr P In In P Sr P In In P Sr P In In P Sr P In In P Sr P In In P Sr P In In P Sr P In In P Sr P In In P Sr P In In P Sr P In In P Sr P In In P Sr P In In P Sr P In In P Sr P In In P Sr P In In P Sr P In In P Sr P In In P Sr P In C Cr Cr C Cr Cr C C Cr Cr C Cr Cr C Cr Cr C C Cr Cr C Cr Cr C Cr Cr C C Cr Cr C Cr Cr C Cr Cr C C Cr Cr C Cr Cr C Cr Cr C C Cr Cr C Cr Cr C Cr Cr C C Cr Cr C Cr Cr C Cr Cr C C Cr Cr C Cr Cr C Cr Cr C C Cr Cr C Cr Cr C Cr Cr C C Cr Cr C Cr Cr C Cr Cr C C Cr Cr C Cr Cr C Cr Cr C C Cr Cr C Cr Cr C Cr Cr C C Cr Cr", "substrate_atoms": 90, "positions_from_the_learned_potential_A": [[-2.05, -5.93, 6.95], [-4.11, -4.74, 8.16], [-4.11, -7.11, 10.09], [-2.05, -5.93, 12.07], [-4.11, -4.74, 13.21], [-4.11, -4.74, 15.98], [-2.05, -5.93, 17.12], [-4.11, -7.11, 19.06], [-4.11, -4.74, 21.01], [-2.05, -5.93, 22.15], [-2.05, -5.93, 24.92], [-4.11, -4.74, 26.06], [-4.11, -7.12, 27.97], [-2.06, -5.9, 29.77], [-4.12, -5.01, 31.13], [-4.11, -2.37, 6.95], [-6.16, -1.18, 8.16], [-6.16, -3.56, 10.09], [-4.11, -2.37, 12.07], [-6.16, -1.19, 13.21], [-6.16, -1.19, 15.98], [-4.11, -2.37, 17.12], [-6.16, -3.56, 19.06], [-6.16, -1.19, 21.01], [-4.11, -2.37, 22.15], [-4.11, -2.37, 24.92], [-6.16, -1.19, 26.06], [-6.15, -3.53, 28.05], [-4.1, -2.43, 30.3], [-6.22, -1.11, 31.18], [-6.16, -5.93, 6.95], [-0.0, -4.74, 8.16], [0.0, -7.11, 10.09], [-6.16, -5.93, 12.07], [-0.0, -4.74, 13.21], [-0.0, -4.74, 15.98], [-6.16, -5.93, 17.12], [-0.0, -7.11, 19.06], [-0.0, -4.74, 21.01], [-6.16, -5.93, 22.15], [-6.16, -5.93, 24.92], [-0.0, -4.74, 26.06], [-0.01, -7.12, 27.96], [-6.18, -5.9, 29.78], [-0.01, -4.91, 31.18], [-0.0, -2.37, 6.95], [-2.05, -1.18, 8.16], [-2.05, -3.56, 10.09], [-0.0, -2.37, 12.07], [-2.05, -1.19, 13.21], [-2.05, -1.19, 15.98], [-0.0, -2.37, 17.12], [-2.05, -3.56, 19.06], [-2.05, -1.19, 21.01], [-0.0, -2.37, 22.15], [-0.0, -2.37, 24.92], [-2.05, -1.19, 26.06], [-2.06, -3.53, 28.05], [0.01, -2.44, 30.03], [-1.96, -1.09, 31.18], [-0.0, -9.48, 6.95], [-2.05, -8.3, 8.16], [-2.05, -10.67, 10.09], [-0.0, -9.49, 12.07], [-2.05, -8.3, 13.21], [-2.05, -8.3, 15.98], [-0.0, -9.49, 17.12], [-4.11, 0.0, 19.06], [-2.05, -8.3, 21.01], [-0.0, -9.49, 22.15], [-0.0, -9.49, 24.92], [-2.05, -8.3, 26.06], [-4.11, -0.02, 28.1], [0.02, -9.48, 29.91], [-2.05, -8.19, 31.02], [-4.11, -9.48, 6.95], [-6.16, -8.3, 8.16], [-6.16, -10.67, 10.09], [-4.11, -9.49, 12.07], [-6.16, -8.3, 13.21], [-6.16, -8.3, 15.98], [-4.11, -9.49, 17.12], [0.0, 0.0, 19.06], [-6.16, -8.3, 21.01], [-4.11, -9.49, 22.15], [-4.11, -9.49, 24.92], [-6.16, -8.3, 26.06], [-8.21, -0.02, 28.04], [-4.11, -9.46, 29.95], [-6.16, -8.17, 31.02], [-1.55, -5.48, 43.45], [-2.87, -4.13, 43.3], [-2.97, -6.69, 42.87], [-1.4, -2.85, 42.64], [-1.55, -5.09, 41.35], [-2.79, -3.09, 41.08], [-2.96, -6.45, 40.87], [-1.45, -3.64, 39.7], [-1.62, -6.98, 39.5], [-2.86, -4.96, 39.1], [-3.01, -7.07, 37.97], [-1.42, -3.32, 37.64], [-1.59, -5.97, 37.08], [-2.83, -4.43, 36.76], [-3.06, -7.62, 35.65], [-1.46, -4.34, 35.22], [-1.64, -6.3, 35.03], [-2.77, -3.69, 33.92], [-2.96, -5.75, 33.64], [-1.35, -2.38, 33.53], [-3.95, -0.14, 43.45], [-3.21, -9.46, 43.3], [-5.37, -1.36, 42.87], [-1.74, -8.18, 42.64], [-1.89, -10.43, 41.35], [-3.13, -8.42, 41.08], [-5.36, -1.12, 40.87], [-1.8, -8.97, 39.7], [-4.02, -1.64, 39.5], [-3.2, -10.29, 39.1], [-5.4, -1.77, 37.98], [-1.76, -8.63, 37.68], [-3.98, -0.67, 37.11], [-3.18, -9.78, 36.86], [-5.4, -2.3, 35.56], [-1.78, -9.64, 35.34], [-4.02, -0.93, 35.06], [-3.12, -9.06, 34.03], [-5.29, -0.39, 33.75], [-1.7, -7.79, 33.55], [-7.03, -5.48, 43.45], [-0.13, -4.13, 43.3], [-0.23, -6.69, 42.87], [-6.87, -2.85, 42.64], [-7.02, -5.09, 41.35], [-0.05, -3.09, 41.08], [-0.22, -6.45, 40.87], [-6.93, -3.64, 39.7], [1.12, -6.98, 39.5], [-0.12, -4.96, 39.1], [-0.26, -7.08, 37.96], [-6.87, -3.32, 37.65], [-7.05, -5.97, 37.07], [-0.09, -4.42, 36.76], [-0.3, -7.63, 35.71], [-6.9, -4.34, 35.22], [1.13, -6.29, 35.0], [-0.04, -3.71, 33.97], [-0.22, -5.77, 33.71], [-6.88, -2.39, 33.53], [-1.21, -0.14, 43.45], [-0.47, -9.46, 43.3], [-2.63, -1.36, 42.87], [1.0, -8.18, 42.64], [0.85, -10.43, 41.35], [-0.39, -8.42, 41.08], [-2.62, -1.12, 40.87], [0.94, -8.97, 39.7], [-1.28, -1.64, 39.5], [-0.47, -10.29, 39.1], [-2.67, -1.77, 37.98], [1.0, -8.63, 37.67], [-1.25, -0.68, 37.09], [-0.43, -9.78, 36.86], [-2.73, -2.3, 35.57], [0.97, -9.66, 35.31], [-1.29, -0.94, 35.02], [-0.36, -9.05, 34.03], [-2.68, -0.37, 33.77], [1.03, -7.76, 33.52], [-4.29, -5.48, 43.45], [-5.6, -4.13, 43.3], [-5.71, -6.69, 42.87], [-4.14, -2.85, 42.64], [-4.29, -5.09, 41.35], [-5.53, -3.09, 41.08], [-5.7, -6.45, 40.87], [-4.19, -3.64, 39.7], [-4.36, -6.98, 39.5], [-5.6, -4.96, 39.1], [-5.74, -7.07, 37.97], [-4.15, -3.32, 37.64], [-4.32, -5.98, 37.06], [-5.56, -4.43, 36.76], [-5.76, -7.61, 35.62], [-4.18, -4.32, 35.22], [-4.37, -6.29, 34.92], [-5.52, -3.68, 33.94], [-5.68, -5.71, 33.59], [-4.12, -2.69, 33.03], [-6.68, -0.14, 43.45], [-5.95, -9.46, 43.3], [0.11, -1.36, 42.87], [-4.48, -8.18, 42.64], [-4.63, -10.43, 41.35], [-5.87, -8.42, 41.08], [0.12, -1.12, 40.87], [-4.53, -8.97, 39.7], [-6.76, -1.64, 39.5], [-5.94, -10.29, 39.1], [0.08, -1.78, 37.97], [-4.5, -8.63, 37.67], [-6.71, -0.68, 37.09], [-5.91, -9.8, 36.85], [0.04, -2.31, 35.66], [-4.51, -9.67, 35.3], [-6.76, -0.95, 35.01], [-5.85, -9.03, 34.07], [-8.09, -0.38, 33.7], [-4.45, -7.84, 33.4]], "relaxed_positions_A": [[-2.05, -5.93, 6.95], [-4.11, -4.74, 8.16], [-4.11, -7.11, 10.09], [-2.05, -5.93, 12.07], [-4.11, -4.74, 13.21], [-4.11, -4.74, 15.98], [-2.05, -5.93, 17.12], [-4.11, -7.11, 19.06], [-4.11, -4.74, 21.01], [-2.05, -5.93, 22.15], [-2.05, -5.93, 24.92], [-4.11, -4.74, 26.06], [-4.11, -7.12, 27.95], [-2.08, -5.9, 29.81], [-4.14, -5.0, 31.16], [-4.11, -2.37, 6.95], [-6.16, -1.18, 8.16], [-6.16, -3.56, 10.09], [-4.11, -2.37, 12.07], [-6.16, -1.19, 13.21], [-6.16, -1.19, 15.98], [-4.11, -2.37, 17.12], [-6.16, -3.56, 19.06], [-6.16, -1.19, 21.01], [-4.11, -2.37, 22.15], [-4.11, -2.37, 24.92], [-6.16, -1.19, 26.06], [-6.15, -3.53, 28.03], [-4.12, -2.43, 30.28], [-6.25, -1.1, 31.18], [-6.16, -5.93, 6.95], [0.0, -4.74, 8.16], [0.0, -7.11, 10.09], [-6.16, -5.93, 12.07], [0.0, -4.74, 13.21], [0.0, -4.74, 15.98], [-6.16, -5.93, 17.12], [0.0, -7.11, 19.06], [0.0, -4.74, 21.01], [-6.16, -5.93, 22.15], [-6.16, -5.93, 24.92], [0.0, -4.74, 26.06], [-0.01, -7.11, 27.96], [-6.16, -5.9, 29.78], [0.01, -4.93, 31.15], [-0.0, -2.37, 6.95], [-2.05, -1.18, 8.16], [-2.05, -3.56, 10.09], [0.0, -2.37, 12.07], [-2.05, -1.19, 13.21], [-2.05, -1.19, 15.98], [0.0, -2.37, 17.12], [-2.05, -3.56, 19.06], [-2.05, -1.19, 21.01], [0.0, -2.37, 22.15], [0.0, -2.37, 24.92], [-2.05, -1.19, 26.06], [-2.06, -3.53, 28.04], [0.01, -2.44, 30.01], [-1.96, -1.11, 31.15], [-0.0, -9.48, 6.95], [-2.05, -8.3, 8.16], [-2.05, -10.67, 10.09], [0.0, -9.49, 12.07], [-2.05, -8.3, 13.21], [-2.05, -8.3, 15.98], [0.0, -9.49, 17.12], [-4.11, 0.0, 19.06], [-2.05, -8.3, 21.01], [0.0, -9.49, 22.15], [0.0, -9.49, 24.92], [-2.05, -8.3, 26.06], [-4.11, -0.02, 28.06], [0.02, -9.49, 29.89], [-2.05, -8.24, 31.01], [-4.11, -9.48, 6.95], [-6.16, -8.3, 8.16], [-6.16, -10.67, 10.09], [-4.11, -9.49, 12.07], [-6.16, -8.3, 13.21], [-6.16, -8.3, 15.98], [-4.11, -9.49, 17.12], [0.0, 0.0, 19.06], [-6.16, -8.3, 21.01], [-4.11, -9.49, 22.15], [-4.11, -9.49, 24.92], [-6.16, -8.3, 26.06], [-8.21, -0.02, 28.02], [-4.13, -9.47, 29.93], [-6.16, -8.2, 31.03], [-1.54, -5.46, 43.45], [-2.86, -4.11, 43.3], [-2.96, -6.67, 42.87], [-1.39, -2.83, 42.63], [-1.54, -5.07, 41.35], [-2.78, -3.07, 41.07], [-2.95, -6.43, 40.87], [-1.45, -3.62, 39.69], [-1.62, -6.96, 39.49], [-2.86, -4.94, 39.1], [-3.0, -7.07, 37.96], [-1.41, -3.31, 37.65], [-1.58, -5.97, 37.09], [-2.83, -4.42, 36.78], [-3.03, -7.59, 35.64], [-1.46, -4.33, 35.25], [-1.63, -6.28, 35.02], [-2.77, -3.69, 33.92], [-2.97, -5.72, 33.66], [-1.37, -2.37, 33.53], [-3.94, -0.12, 43.45], [-3.2, -9.44, 43.3], [-5.36, -1.34, 42.87], [-1.73, -8.16, 42.63], [-1.88, -10.4, 41.35], [-3.12, -8.4, 41.07], [-5.35, -1.09, 40.87], [-1.79, -8.95, 39.69], [-4.01, -1.62, 39.49], [-3.2, -10.27, 39.1], [-5.39, -1.77, 37.98], [-1.74, -8.63, 37.67], [-3.98, -0.68, 37.1], [-3.16, -9.78, 36.86], [-5.39, -2.26, 35.57], [-1.78, -9.64, 35.35], [-4.01, -0.9, 35.05], [-3.1, -9.04, 34.04], [-5.28, -0.34, 33.73], [-1.7, -7.79, 33.55], [-7.02, -5.46, 43.45], [-0.12, -4.11, 43.3], [-0.22, -6.67, 42.87], [-6.87, -2.83, 42.63], [-7.02, -5.07, 41.35], [-0.04, -3.07, 41.07], [-0.21, -6.43, 40.87], [-6.92, -3.62, 39.69], [1.12, -6.96, 39.49], [-0.12, -4.94, 39.1], [-0.26, -7.08, 37.96], [-6.87, -3.31, 37.65], [-7.05, -5.97, 37.08], [-0.08, -4.41, 36.77], [-0.29, -7.58, 35.68], [-6.92, -4.32, 35.25], [1.13, -6.26, 35.0], [-0.04, -3.68, 33.97], [-0.22, -5.7, 33.71], [-6.87, -2.37, 33.53], [-1.2, -0.12, 43.45], [-0.46, -9.44, 43.3], [-2.62, -1.34, 42.87], [1.0, -8.16, 42.63], [0.86, -10.4, 41.35], [-0.39, -8.4, 41.07], [-2.61, -1.09, 40.87], [0.95, -8.95, 39.69], [-1.27, -1.62, 39.49], [-0.46, -10.27, 39.1], [-2.66, -1.77, 37.99], [1.0, -8.63, 37.67], [-1.25, -0.68, 37.09], [-0.43, -9.79, 36.86], [-2.74, -2.27, 35.56], [0.94, -9.65, 35.33], [-1.28, -0.91, 35.02], [-0.35, -9.01, 34.04], [-2.65, -0.36, 33.73], [1.08, -7.76, 33.53], [-4.28, -5.46, 43.45], [-5.6, -4.11, 43.3], [-5.7, -6.67, 42.87], [-4.13, -2.83, 42.63], [-4.28, -5.07, 41.35], [-5.52, -3.07, 41.07], [-5.69, -6.43, 40.87], [-4.19, -3.62, 39.69], [-4.35, -6.96, 39.49], [-5.59, -4.94, 39.1], [-5.73, -7.07, 37.96], [-4.14, -3.31, 37.66], [-4.32, -5.98, 37.07], [-5.56, -4.43, 36.78], [-5.77, -7.58, 35.63], [-4.18, -4.3, 35.25], [-4.35, -6.26, 34.98], [-5.52, -3.67, 33.97], [-5.65, -5.71, 33.62], [-4.13, -2.74, 33.09], [-6.68, -0.12, 43.45], [-5.94, -9.44, 43.3], [0.12, -1.34, 42.87], [-4.47, -8.16, 42.63], [-4.62, -10.4, 41.35], [-5.86, -8.4, 41.07], [0.13, -1.09, 40.87], [-4.53, -8.95, 39.69], [-6.75, -1.62, 39.49], [-5.94, -10.27, 39.1], [0.08, -1.76, 37.97], [-4.49, -8.63, 37.67], [-6.71, -0.68, 37.08], [-5.9, -9.79, 36.86], [0.05, -2.27, 35.62], [-4.52, -9.66, 35.32], [-6.73, -0.92, 35.01], [-5.84, -9.02, 34.08], [-8.09, -0.34, 33.73], [-4.45, -7.79, 33.51]], "largest_force_eV_per_A": 0.055}, "notes_on_the_results": {"warnings": ["Alone, the slab of SrIn₂P₂ has states deep in its gap, as a face that isn't fully reconstructed does. Its bare levels, the dipole and the work may therefore be far from a real surface's, and so may the line-up where the crystals hardly bond.", "The Fermi level has reached r²SCAN's own valence band, whose carriers hold it back, so the barriers are less sure. The edges are read just behind the relaxed atoms.", "A negative barrier's size isn't reliable, since the edges were corrected after the charge had settled, and the k-mesh misses the band's extremum. It means that there is little or no barrier, and that the other is about the gap."]}, "run_times": ["structure search with the learned potential PET-MAD and D3 (210 atoms): 418 s on 16 vCPUs (AMD EPYC).", "r²SCAN+rVV10 potentials and edges of a bulk crystal in our DFT code (10 atoms): 7 s on 16 vCPUs (Intel Xeon).", "HSE06 band edges of a bulk crystal in our DFT code (10 atoms): 7 s on 16 vCPUs (AMD EPYC).", "r²SCAN+rVV10 relaxation of a slab in our DFT code, 5 runs (90 to 210 atoms): 96 to 1,220 s each on 16 vCPUs (AMD EPYC, Intel Xeon).", "r²SCAN+rVV10 single point of a slab in our DFT code, 2 runs (210 atoms): 341 to 505 s each on 60 vCPUs (Intel Xeon).", "r²SCAN+rVV10 single point of a slab in our DFT code, 3 runs (90 to 120 atoms): 73 to 184 s each on 16 vCPUs (AMD EPYC, Intel Xeon)."]}